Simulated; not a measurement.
{"formula": "ScNi6Si6", "space_group": "P6/mmm", "property": "orbital make-up of the electronic states", "method": {"name": "r²SCAN, with Löwdin's projections of the states", "program": "our DFT code", "known_error": "In our tests on 61 crystals, our DFT code and VASP agreed within 0.05 eV on a centre and 1 point on a share nine times in ten, but another choice of orbitals often changes a share by 10 to 60% of itself, and typically moves a centre by 0.1 eV, or by 0.3 for an early metal's d and 0.7 for a metal's p."}, "notes": ["Our DFT code projects the states on free atoms' orbitals, made orthogonal by Löwdin's method, and our own script averages over energy, so counts and shares are approximate.", "A shell's centre is the mean energy of the middle 80% of its filled states, over all its element's atoms, and its marks are the means around their 10% and 90% points. Its count includes its share of the bonds, so a formally empty shell has one too.", "Energies are from the Fermi level, and states are counted down to −12 eV, or −17 for Sc 3d and Si 3p. A shell may have gaps between its marks, so its centre is a mean and needn't be a level. Weight in a distant band can pull a mark far out, and the centre too.", "Densities of states are of both spins, and are converged to about 5%, except beside narrow peaks and in dips. Those at the Fermi level are averaged over about 0.1 eV, so beside a steep edge they take in its tail.", "The rest of the states lies in shells that aren't named, such as most elements' outer s, or in no orbital, as between the atoms. Most metals' empty p shells aren't projected on, so their neighbours' counts and shares take in part of that weight.", "The d shell of Sc is wide enough to take in part of the neighbours' states, so its weight in the filled states and at the Fermi level can be too high."], "structure": {"cell": {"a": 4.896, "c": 7.539}, "sites": [["Sc", "1a", 0, 0, 0], ["Ni", "6i", 0.5, 0, 0.2501], ["Si", "2c", "1/3", "2/3", 0], ["Si", "2d", "1/3", "2/3", 0.5], ["Si", "2e", 0, 0, 0.3453]], "relaxed_in": "r²SCAN", "starting_structure": "a guess, made by putting other elements into a structure that a learned potential had relaxed, and scaling its cell"}, "values": {"filled_shells": {"Sc 3d": {"electrons_per_atom": 2.2, "centre_eV": -2.9, "lower_mark_eV": -7.9, "upper_mark_eV": -0.3}, "Ni 3d": {"electrons_per_atom": 8.9, "centre_eV": -2.73, "lower_mark_eV": -4.8, "upper_mark_eV": -1.1}, "Si 3p": {"electrons_per_atom": 3.0, "centre_eV": -4.7, "lower_mark_eV": -9.1, "upper_mark_eV": -1.4}}, "states_at_the_fermi_level_per_eV_per_atom": 0.3, "mean_states_per_eV_per_atom_in_ranges_from_the_fermi_level": {"−1.5 to 0 eV": 0.58, "−0.3 to 0 eV": 0.38, "0 to 0.3 eV": 0.45, "0 to 1.5 eV": 0.3}, "shares_at_the_fermi_level_percent": {"Ni 3d": 54, "Si 3p": 24, "Sc 3d": 14, "the rest": 8}, "states_at_the_fermi_level_per_eV_per_atom_of_its_element": {"Sc 3d": 0.55, "Ni 3d": 0.35, "Si 3p": 0.15}}, "ground_state": {"method": "r²SCAN", "program": "our DFT code", "energy_above_hull_meV_per_atom": 56, "magnetic_order": "none"}, "notes_on_the_results": {"notes": ["Within 1.5 eV of the Fermi level the density of states, per eV and atom and averaged over about 0.1 eV, is highest (1.16) at the lower end of that range. Within 1.5 eV of the Fermi level it is lowest (0.10) at +1.05 eV."]}, "run_times": {"this_property": ["Our DFT code, r²SCAN single point with density of states (13 atoms, 405 k-points, 2,304-point k-mesh for the density of states): 13 s on 16 vCPUs (AMD EPYC)."]}}